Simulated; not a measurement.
{"series": "Pairs of Ge on a site of Al with a defect on a site of Al in wurtzite AlN, at the charge +2", "what_changes": "the partner", "about": "These values are gathered from the members' own records, and the series may have further members that aren't given here. A pair of members is compared in the methods that have both. The methods disagree on it if two put it in opposite orders, each by more than any stated margin, and it's otherwise too close to tell if one is within that margin. Signs are counted likewise. A percentage is null where the mean size is within the margin. Agreement between methods doesn't show that they're right.", "quantities": [{"quantity": "the relaxation volume with the Fermi level tied to the conduction band's edge, in Å³", "methods_and_checks": ["Plane-wave PAW DFT, from supercells' stresses, with each method on its own lattice. Against measurements, and as a share of their mean size, HSE06 missed the volumes of 12 dopants in Si, Ge, GaAs and diamond by 20% on average, the pressure shifts of 16 levels in Si, Ge, GaAs and InP by 19%, and the traceless dipoles of 6 defects in Si and diamond by 26%, with every clear sign right. Most of those levels' shifts are largely the band's own. No other host was checked, and so no oxide or nitride."], "members": [{"member": "Ge on a site of Al", "note": "In the search this pair lay above its separated parts at every Fermi level, so it isn't bound, and would last only while they can't move.", "HSE06": 15.7, "DD-r²SCAN": 15.5, "r²SCAN": 15.6}, {"member": "Si on a site of Al", "note": "In the search this pair lay above its separated parts at every Fermi level, so it isn't bound, and would last only while they can't move.", "HSE06": 11.7, "DD-r²SCAN": 11.7, "r²SCAN": 11.7}, {"member": "Ti on a site of Al", "note": "In the search this pair lay above its separated parts at every Fermi level, so it isn't bound, and would last only while they can't move.", "HSE06": 17.8, "DD-r²SCAN": 17.7, "r²SCAN": 17.8}, {"member": "Zr on a site of Al", "note": "In the search this pair lay above its separated parts at every Fermi level, so it isn't bound, and would last only while they can't move.", "HSE06": 23.4, "DD-r²SCAN": 23.4, "r²SCAN": 23.4}], "agreement": {"margin": 0.7, "all methods": {"on_each_member's_sign": {"agree": 4, "disagree": 0}, "on_each_pair's_order": {"agree": 6, "disagree": 0}}, "DD-r²SCAN against HSE06": {"on_each_member's_sign": {"agree": 4, "disagree": 0}, "on_each_pair's_order": {"agree": 6, "disagree": 0}, "mean_difference": -0.075, "mean_absolute_difference_as_percent_of_the_mean_size": 0.4, "mean_absolute_difference_in_changes_between_members_as_percent_of_their_mean_size": 1.9}, "r²SCAN against HSE06": {"on_each_member's_sign": {"agree": 4, "disagree": 0}, "on_each_pair's_order": {"agree": 6, "disagree": 0}, "mean_difference": -0.025, "mean_absolute_difference_as_percent_of_the_mean_size": 0.1, "mean_absolute_difference_in_changes_between_members_as_percent_of_their_mean_size": 0.8}}}]}